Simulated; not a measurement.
{"material": "P4₂/mnm TiO₂(110) on R3m GeTe(11-20)", "family": "junctions of semiconductors and insulators", "design": {"substrate": "GeTe", "film": "TiO2", "fit": 1}, "method": "One abrupt interface between two stoichiometric slabs in vacuum, at 0 K, with the film strained to the substrate. Indices are on the axes of each space group's standard setting. Each crystal was relaxed beforehand in r²SCAN+rVV10 in VASP. The learned potential PET-MAD ranked its faces and endings, and with D3 chose the arrangement, and but for magnetic metals and some other magnets set the film's thinning and inner displacements and each slab's far face, which DFT holds as they are. r²SCAN+rVV10 in our DFT code (PAW, 480 eV, dipole correction) relaxed up to 6 Å on each side of the interface, and the same atoms of each slab alone, for up to three pairs of endings. The values are those of the pair with the highest work of separation less the cost of its two cuts, which is the potential's less what the bare slabs gain in DFT. Band edges are those of the unstrained bulk crystals in HSE06, plus any spin–orbit shift, lined up by the atoms' potentials in each slab's middle, and followed to the interface along any field there. The spin–orbit shifts of GeTe are HSE06's own, on that build. They're how far the whole zone's edges move, against the mean potential, when the coupling is turned on.", "check_against_measurements": {"summary": "The valence offsets were compared with published measurements on 103 pairs, whatever face was measured, and the conduction offsets on 40, many of them derived from measured gaps. They were 0.91 and 0.93 eV off (root mean square). Half of the valence offsets were within 0.38 eV, but 19 missed by over 1 eV, and the worst by 3.9 eV. Sorted afterwards, those with a face that is said to be made neutral by a partly filled plane, or with a warning of a field, did no better than predicting no change, and those with a gap of over 6 eV were about 1.2 eV off. The work and the dipole are unchecked. About a fifth of the library was added after this comparison: most of its magnets, ordered alloys and semimetals, every crystal of over 24 atoms, and those with Pr, Nd or a noble gas.", "properties": {"valence offset": {"bar": "missed, with a mean error in a change of 0.92 eV, against a bar of 0.35 and 1.76 for predicting no change", "least_change_taken_as_resolved": "0.95 eV"}, "conduction offset": {"bar": "missed, with a mean error in a change of 0.70 eV, against a bar of 0.35 and 1.42 for predicting no change", "least_change_taken_as_resolved": "0.95 eV"}}}, "known_limit": "Our DFT code often warns that a k-mesh, which is shifted off Γ, lacks the crystal's symmetry. For 107 bulk crystals with that warning, the HSE06 gaps were within 0.1 eV of VASP's. Its effect on the slabs is untested.", "warnings": ["Nothing tests how far the two crystals would react in time, or whether this interface could be grown. Other faces, endings or oxygen contents can give very different values."], "caution": "Some of these results are doubtful; see the notes after them.", "substrate": {"formula": "GeTe", "space_group": "R3m", "lattice_lengths_A": [4.177, 4.177, 10.751], "face": "(11-20)", "cells_in_the_ending": 1, "outer_planes_before_relaxing": "GeTe, GeTe at 2.1 Å", "on_the_relaxed_bare_face": "each element's outermost atom lies at a depth of 0.0 Å for Te and 0.2 Å for Ge", "hse06_gap_eV": 0.6, "r2scan_rvv10_gap_without_spin_orbit_coupling_eV": 0.55, "spin_orbit_coupling_included": true, "bare_ionisation_energy_eV": 4.67, "bare_electron_affinity_eV": 4.07}, "film": {"formula": "TiO2", "space_group": "P4_2/mnm", "lattice_lengths_A": [4.587, 4.587, 2.957], "face": "(110)", "cells_in_the_ending": 1, "outer_planes_before_relaxing": "O, Ti₂O₂ at 1.3 Å, O at 2.5 Å", "on_the_relaxed_bare_face": "each element's outermost atom lies at a depth of 0.0 Å for O and 1.0 Å for Ti", "note": "The lattice lengths are the unstrained crystal's, and the bare levels the strained film's.", "hse06_gap_eV": 3.37, "r2scan_rvv10_gap_without_spin_orbit_coupling_eV": 2.21, "spin_orbit_coupling_included": false, "bare_ionisation_energy_eV": 8.04, "bare_electron_affinity_eV": 4.67}, "fit": "4 cells of TiO₂(110) on 3 of GeTe(11-20), with [001] along [2-201], in 77.8 Å² and 210 atoms; the film is strained by +3.2% and −1.8% in the plane and −0.4% along its normal", "values": {"valence_offset_eV": -3.09, "conduction_offset_eV": -0.32, "work_of_separation_J_per_m2": 0.36, "shortest_distance_across_A": 1.91, "interface_dipole_eV": 0.28, "alignment": "staggered (type II), with the lower conduction edge in TiO₂ and the higher valence edge in GeTe"}, "standard_errors": {"valence_offset_eV": 0.2, "conduction_offset_eV": 0.2, "interface_dipole_eV": 0.2}, "definitions": {"valence_offset_eV": "The film's valence edge less the substrate's.", "conduction_offset_eV": "The film's conduction edge less the substrate's.", "work_of_separation_J_per_m2": "The energy to part the interface into two relaxed slabs, with the film still strained.", "shortest_distance_across_A": "The shortest distance between an atom of the substrate and one of the film.", "interface_dipole_eV": "How far joining raises the film's levels against the substrate's, from where a common vacuum level puts them.", "standard_errors": "Rough allowances for tied endings, a field in a slab, charge in r²SCAN's bands or a semimetal's gap on the k-mesh. They aren't statistical, and leave out the method's own error."}, "search": ["the learned potential PET-MAD, with D3's dispersion, relaxed 32 placings, and has a work of separation of 0.66 J/m² for this one", "GeTe ends, before relaxing and in one cell of its face, in GeTe, GeTe at 2.1 Å", "TiO₂ ends, before relaxing and in one cell of its face, in O, Ti₂O₂ at 1.3 Å, O at 2.5 Å"], "other_endings": [], "bonding": "shortest distance across 1.91 Å (O–Ge, the film's atom first); contacts within 1.17 times their covalent radii and 0.7 Å of both atoms' shortest: O–Ge 2.6 per nm² at 1.91 Å, Ti–Te 1.3 per nm² at 3.12 Å", "structure": {"cell_A": [[0.281, 6.002, 0.0], [-12.958, 0.0, 0.0], [0.0, 0.0, 56.0]], "symbols": "Ge Te Ge Te Ge Te Ge Te Ge Te Ge Te Ge Te Ge Te Ge Te Ge Te Ge Te Ge Te Ge Te Ge Te Ge Te Ge Te Ge Te Ge Te Ge Te Ge Te Ge Te Ge Te Ge Te Ge Te Ge Te Ge Te Ge Te Ge Te Ge Te Ge Te Ge Te Ge Te Ge Te O Ti Ti O O O O Ti Ti O O O O Ti Ti O O O O Ti Ti O O O O Ti Ti O O O O Ti Ti O O O O Ti Ti O O O O Ti Ti O O O O Ti Ti O O O O Ti Ti O O O O Ti Ti O O O O Ti Ti O O O O Ti Ti O O O O Ti Ti O O O O Ti Ti O O O O Ti Ti O O O O Ti Ti O O O O Ti Ti O O O O Ti Ti O O O O Ti Ti O O O O Ti Ti O O O O Ti Ti O O O O Ti Ti O O O O Ti Ti O O O", "substrate_atoms": 66, "positions_from_the_learned_potential_A": [[-4.62, 0.07, 7.45], [-4.53, 2.76, 7.18], [-6.56, 2.94, 9.06], [-6.56, 5.78, 9.25], [-4.41, 0.08, 11.52], [-4.5, 2.79, 11.44], [-6.36, 2.99, 13.51], [-6.51, 5.79, 13.51], [-4.06, 5.99, 15.59], [-4.49, 2.79, 15.59], [-6.36, 2.99, 17.68], [-6.51, 5.79, 17.68], [-4.06, 5.99, 19.77], [-4.49, 2.79, 19.77], [-6.36, 2.99, 21.86], [-6.51, 5.79, 21.86], [-4.55, 0.11, 24.07], [-4.39, 2.83, 23.82], [-6.46, 3.32, 25.98], [-6.77, 0.06, 25.94], [-4.2, 5.73, 28.47], [-4.74, 2.99, 27.98], [-0.3, 0.07, 7.45], [-0.21, 2.76, 7.18], [-2.24, 2.94, 9.06], [-2.24, 5.78, 9.25], [-0.09, 0.08, 11.52], [-0.18, 2.79, 11.44], [-2.04, 2.99, 13.51], [-2.19, 5.79, 13.51], [0.26, 5.99, 15.59], [-0.17, 2.79, 15.59], [-2.04, 2.99, 17.68], [-2.19, 5.79, 17.68], [0.26, 5.99, 19.77], [-0.17, 2.79, 19.77], [-2.04, 2.99, 21.86], [-2.19, 5.79, 21.86], [-0.12, 0.07, 23.89], [-0.18, 2.79, 23.93], [-2.27, 2.97, 26.48], [-2.17, 5.81, 26.39], [-0.27, 0.04, 28.12], [-0.18, 2.71, 28.34], [-8.94, 0.07, 7.45], [-8.85, 2.76, 7.18], [-10.88, 2.94, 9.06], [-10.87, 5.78, 9.25], [-8.73, 0.08, 11.52], [-8.82, 2.79, 11.44], [-10.68, 2.99, 13.51], [-10.83, 5.79, 13.51], [-8.38, 5.99, 15.59], [-8.81, 2.79, 15.59], [-10.68, 2.99, 17.68], [-10.83, 5.79, 17.68], [-8.38, 5.99, 19.77], [-8.81, 2.79, 19.77], [-10.68, 2.99, 21.86], [-10.83, 5.79, 21.86], [-8.66, 0.09, 23.96], [-8.85, 2.86, 23.89], [-10.71, 2.98, 26.23], [-10.95, 5.83, 26.26], [-8.86, 5.67, 28.44], [-8.48, 2.99, 27.85], [-6.5, 5.58, 48.82], [-3.26, 5.58, 47.38], [-6.71, 1.09, 47.78], [-4.68, 1.1, 47.7], [-2.25, 1.06, 47.7], [-6.5, 5.58, 46.3], [-3.25, 5.58, 45.6], [-6.39, 5.62, 44.46], [-3.35, 1.08, 44.24], [-1.52, 1.08, 44.35], [-5.41, 1.05, 44.36], [-3.26, 5.58, 43.08], [-6.5, 5.58, 42.37], [-3.25, 5.58, 41.11], [-6.7, 1.08, 41.11], [-4.73, 1.1, 41.11], [-2.2, 1.06, 41.11], [-6.49, 5.58, 39.85], [-3.26, 5.58, 39.14], [-6.49, 5.58, 37.88], [-3.46, 1.08, 37.88], [-1.49, 1.1, 37.88], [-5.44, 1.06, 37.88], [-3.26, 5.58, 36.62], [-6.5, 5.58, 35.91], [-3.17, 5.65, 34.62], [-6.62, 1.08, 34.76], [-4.76, 1.08, 34.65], [-2.18, 1.06, 34.64], [-6.51, 5.58, 33.39], [-3.27, 5.58, 32.69], [-6.5, 5.57, 31.6], [-3.46, 1.14, 31.41], [-1.47, 1.07, 31.34], [-5.48, 1.05, 31.26], [-3.27, 5.57, 30.1], [-0.02, 5.58, 48.82], [-9.74, 5.58, 47.38], [-0.23, 1.09, 47.78], [-11.16, 1.1, 47.7], [-8.73, 1.06, 47.7], [-0.02, 5.58, 46.3], [-9.73, 5.58, 45.6], [0.09, 5.62, 44.46], [-9.83, 1.08, 44.24], [-8.0, 1.08, 44.35], [-11.89, 1.05, 44.36], [-9.73, 5.58, 43.08], [-0.02, 5.58, 42.37], [-9.73, 5.58, 41.11], [-0.22, 1.08, 41.11], [-11.21, 1.1, 41.11], [-8.68, 1.06, 41.11], [-0.02, 5.58, 39.85], [-9.74, 5.58, 39.14], [-0.01, 5.58, 37.88], [-9.94, 1.08, 37.88], [-7.97, 1.1, 37.88], [-11.92, 1.06, 37.88], [-9.73, 5.58, 36.62], [-0.02, 5.58, 35.91], [-9.66, 5.62, 34.61], [-0.14, 1.09, 34.74], [-11.22, 1.09, 34.64], [-8.66, 1.05, 34.64], [-0.01, 5.58, 33.41], [-9.73, 5.56, 32.68], [0.0, 5.58, 31.61], [-9.97, 1.14, 31.38], [-7.94, 1.08, 31.24], [-11.96, 1.04, 31.32], [-9.75, 5.57, 30.09], [-6.64, 2.58, 48.82], [-3.4, 2.58, 47.38], [-6.57, 4.09, 47.78], [-4.54, 4.1, 47.7], [-2.11, 4.06, 47.7], [-6.64, 2.58, 46.3], [-3.39, 2.57, 45.6], [-6.53, 2.62, 44.46], [-3.21, 4.08, 44.24], [-1.38, 4.08, 44.35], [-5.27, 4.05, 44.36], [-3.4, 2.58, 43.08], [-6.64, 2.58, 42.37], [-3.39, 2.58, 41.11], [-6.56, 4.08, 41.11], [-4.59, 4.1, 41.11], [-2.06, 4.06, 41.11], [-6.64, 2.58, 39.85], [-3.4, 2.58, 39.14], [-6.63, 2.58, 37.88], [-3.32, 4.08, 37.88], [-1.35, 4.1, 37.88], [-5.3, 4.06, 37.88], [-3.4, 2.58, 36.62], [-6.64, 2.58, 35.91], [-3.31, 2.66, 34.69], [-6.48, 4.08, 34.76], [-4.62, 4.08, 34.65], [-2.04, 4.05, 34.64], [-6.64, 2.57, 33.37], [-3.43, 2.57, 32.72], [-6.64, 2.57, 31.57], [-3.31, 4.05, 31.36], [-1.33, 4.13, 31.36], [-5.34, 4.06, 31.28], [-3.31, 2.57, 30.26], [-0.16, 2.58, 48.82], [-9.88, 2.58, 47.38], [-0.09, 4.09, 47.78], [-11.02, 4.1, 47.7], [-8.59, 4.06, 47.7], [-0.16, 2.58, 46.3], [-9.87, 2.57, 45.6], [-0.05, 2.62, 44.46], [-9.69, 4.08, 44.24], [-7.86, 4.08, 44.35], [-11.75, 4.05, 44.36], [-9.87, 2.58, 43.08], [-0.16, 2.58, 42.37], [-9.87, 2.58, 41.11], [-0.08, 4.08, 41.11], [-11.07, 4.1, 41.11], [-8.54, 4.06, 41.11], [-0.16, 2.58, 39.85], [-9.88, 2.58, 39.14], [-0.15, 2.58, 37.88], [-9.8, 4.08, 37.88], [-7.83, 4.1, 37.88], [-11.78, 4.06, 37.88], [-9.87, 2.58, 36.62], [-0.16, 2.58, 35.91], [-9.78, 2.62, 34.69], [0.01, 4.08, 34.75], [-11.08, 4.08, 34.64], [-8.52, 4.05, 34.65], [-0.16, 2.57, 33.37], [-9.85, 2.57, 32.7], [-0.19, 2.58, 31.54], [-9.83, 4.03, 31.35], [-7.8, 4.09, 31.25], [-11.82, 4.06, 31.33], [-9.97, 2.56, 30.24]], "relaxed_positions_A": [[-4.62, 0.07, 7.45], [-4.53, 2.76, 7.18], [-6.56, 2.94, 9.06], [-6.56, 5.78, 9.25], [-4.41, 0.08, 11.52], [-4.5, 2.79, 11.44], [-6.36, 2.99, 13.51], [-6.51, 5.79, 13.51], [-4.06, 5.99, 15.59], [-4.49, 2.79, 15.59], [-6.36, 2.99, 17.68], [-6.51, 5.79, 17.68], [-4.06, 5.99, 19.77], [-4.49, 2.79, 19.77], [-6.36, 2.99, 21.86], [-6.51, 5.79, 21.86], [-4.57, 0.08, 24.0], [-4.44, 2.81, 23.86], [-6.49, 3.35, 25.98], [-6.79, 0.09, 25.9], [-4.25, 5.68, 28.4], [-4.73, 2.95, 27.92], [-0.3, 0.07, 7.45], [-0.21, 2.76, 7.18], [-2.24, 2.94, 9.06], [-2.24, 5.78, 9.25], [-0.09, 0.08, 11.52], [-0.18, 2.79, 11.44], [-2.04, 2.99, 13.51], [-2.19, 5.79, 13.51], [0.26, 5.99, 15.59], [-0.17, 2.79, 15.59], [-2.04, 2.99, 17.68], [-2.19, 5.79, 17.68], [0.26, 5.99, 19.77], [-0.17, 2.79, 19.77], [-2.04, 2.99, 21.86], [-2.19, 5.79, 21.86], [-0.16, 0.05, 23.78], [-0.21, 2.77, 23.96], [-2.25, 2.92, 26.44], [-2.21, 5.78, 26.41], [-0.29, 0.02, 28.14], [-0.2, 2.69, 28.32], [-8.94, 0.07, 7.45], [-8.85, 2.76, 7.18], [-10.88, 2.94, 9.06], [-10.87, 5.78, 9.25], [-8.73, 0.08, 11.52], [-8.82, 2.79, 11.44], [-10.68, 2.99, 13.51], [-10.83, 5.79, 13.51], [-8.38, 5.99, 15.59], [-8.81, 2.79, 15.59], [-10.68, 2.99, 17.68], [-10.83, 5.79, 17.68], [-8.38, 5.99, 19.77], [-8.81, 2.79, 19.77], [-10.68, 2.99, 21.86], [-10.83, 5.79, 21.86], [-8.67, 0.08, 23.93], [-8.85, 2.85, 23.92], [-10.71, 2.93, 26.16], [-10.96, 5.82, 26.28], [-8.88, 5.61, 28.34], [-8.5, 2.91, 27.82], [-6.5, 5.57, 48.78], [-3.27, 5.57, 47.34], [-6.72, 1.08, 47.74], [-4.69, 1.09, 47.66], [-2.26, 1.05, 47.66], [-6.5, 5.57, 46.26], [-3.26, 5.57, 45.55], [-6.4, 5.61, 44.42], [-3.36, 1.07, 44.2], [-1.53, 1.07, 44.31], [-5.42, 1.04, 44.32], [-3.26, 5.57, 43.04], [-6.5, 5.57, 42.33], [-3.26, 5.57, 41.07], [-6.71, 1.07, 41.07], [-4.74, 1.08, 41.07], [-2.21, 1.05, 41.07], [-6.5, 5.57, 39.81], [-3.27, 5.57, 39.1], [-6.5, 5.57, 37.84], [-3.47, 1.07, 37.84], [-1.5, 1.08, 37.84], [-5.45, 1.05, 37.84], [-3.26, 5.57, 36.57], [-6.5, 5.57, 35.87], [-3.24, 5.58, 34.55], [-6.68, 1.07, 34.68], [-4.76, 1.09, 34.61], [-2.2, 1.05, 34.6], [-6.51, 5.57, 33.32], [-3.28, 5.57, 32.64], [-6.51, 5.57, 31.53], [-3.46, 1.12, 31.32], [-1.48, 1.06, 31.28], [-5.49, 1.05, 31.2], [-3.27, 5.56, 30.04], [-0.02, 5.57, 48.78], [-9.75, 5.57, 47.34], [-0.24, 1.08, 47.74], [-11.17, 1.09, 47.66], [-8.74, 1.05, 47.66], [-0.02, 5.57, 46.26], [-9.74, 5.57, 45.55], [0.08, 5.61, 44.42], [-9.84, 1.07, 44.2], [-8.01, 1.07, 44.31], [-11.9, 1.04, 44.32], [-9.74, 5.57, 43.04], [-0.03, 5.57, 42.33], [-9.74, 5.57, 41.07], [-0.23, 1.07, 41.07], [-11.22, 1.08, 41.07], [-8.69, 1.05, 41.07], [-0.02, 5.57, 39.81], [-9.74, 5.57, 39.1], [-0.02, 5.57, 37.84], [-9.95, 1.07, 37.84], [-7.98, 1.08, 37.84], [-11.93, 1.05, 37.84], [-9.74, 5.57, 36.57], [-0.03, 5.57, 35.87], [-9.72, 5.58, 34.53], [-0.2, 1.08, 34.67], [-11.23, 1.09, 34.6], [-8.67, 1.04, 34.6], [-0.01, 5.57, 33.34], [-9.75, 5.55, 32.63], [-0.02, 5.57, 31.54], [-9.98, 1.12, 31.31], [-7.95, 1.08, 31.19], [-11.97, 1.03, 31.26], [-9.76, 5.55, 30.03], [-6.64, 2.57, 48.78], [-3.41, 2.57, 47.34], [-6.58, 4.08, 47.74], [-4.55, 4.09, 47.66], [-2.12, 4.05, 47.66], [-6.64, 2.56, 46.26], [-3.4, 2.56, 45.55], [-6.54, 2.61, 44.42], [-3.22, 4.07, 44.2], [-1.39, 4.07, 44.31], [-5.28, 4.04, 44.32], [-3.4, 2.57, 43.04], [-6.65, 2.57, 42.33], [-3.4, 2.57, 41.07], [-6.57, 4.07, 41.07], [-4.6, 4.09, 41.07], [-2.07, 4.05, 41.07], [-6.64, 2.57, 39.81], [-3.41, 2.57, 39.1], [-6.64, 2.57, 37.84], [-3.33, 4.07, 37.84], [-1.36, 4.09, 37.84], [-5.31, 4.05, 37.84], [-3.4, 2.57, 36.57], [-6.65, 2.57, 35.87], [-3.38, 2.58, 34.61], [-6.54, 4.07, 34.68], [-4.62, 4.09, 34.6], [-2.06, 4.04, 34.6], [-6.65, 2.56, 33.3], [-3.45, 2.56, 32.65], [-6.65, 2.57, 31.5], [-3.33, 4.04, 31.29], [-1.34, 4.12, 31.3], [-5.35, 4.06, 31.21], [-3.32, 2.56, 30.2], [-0.16, 2.57, 48.78], [-9.89, 2.57, 47.34], [-0.1, 4.08, 47.74], [-11.03, 4.09, 47.66], [-8.6, 4.05, 47.66], [-0.16, 2.56, 46.26], [-9.88, 2.56, 45.55], [-0.06, 2.61, 44.42], [-9.7, 4.07, 44.2], [-7.87, 4.07, 44.31], [-11.76, 4.04, 44.32], [-9.88, 2.57, 43.04], [-0.17, 2.57, 42.33], [-9.88, 2.57, 41.07], [-0.09, 4.07, 41.07], [-11.08, 4.09, 41.07], [-8.55, 4.05, 41.07], [-0.16, 2.57, 39.81], [-9.88, 2.57, 39.1], [-0.16, 2.57, 37.84], [-9.81, 4.07, 37.84], [-7.84, 4.09, 37.84], [-11.79, 4.05, 37.84], [-9.88, 2.57, 36.57], [-0.17, 2.57, 35.87], [-9.85, 2.58, 34.61], [-0.06, 4.06, 34.67], [-11.09, 4.08, 34.6], [-8.53, 4.04, 34.6], [-0.17, 2.56, 33.31], [-9.86, 2.56, 32.64], [-0.19, 2.57, 31.44], [-9.85, 4.03, 31.27], [-7.81, 4.09, 31.2], [-11.83, 4.06, 31.26], [-9.98, 2.55, 30.18]], "largest_force_eV_per_A": 0.053}, "notes_on_the_results": {"warnings": ["The slab of TiO₂ carries a field, by which its levels are put 0.19 eV lower at the interface than in its middle. The values are less sure for that.", "In r²SCAN's narrower gaps the two crystals' bands overlap, so charge that passes between them may make the offsets too small.", "The comparison with measurements had no search of the whole zone, and took every spin–orbit shift from r²SCAN, so it doesn't test how the edges of GeTe are found here."]}, "run_times": ["structure search with the learned potential PET-MAD and D3 (210 atoms): 425 s on 16 vCPUs (AMD EPYC).", "r²SCAN+rVV10 potentials and edges of a bulk crystal in our DFT code, 2 runs (2 to 6 atoms): 4 to 11 s each on 16 vCPUs (AMD EPYC).", "HSE06 band edges of a bulk crystal in our DFT code, 2 runs (2 to 6 atoms): 6 to 11 s each on 16 vCPUs (AMD EPYC).", "r²SCAN+rVV10 relaxation of a slab in our DFT code, 3 runs (66 to 210 atoms): 351 to 2,225 s each on 16 vCPUs (AMD EPYC, Intel Xeon).", "r²SCAN+rVV10 single point of a slab in our DFT code, 3 runs (66 to 210 atoms): 48 to 313 s each on 16 vCPUs (Intel Xeon).", "HSE06 band edges of GeTe, at listed points and over the zone, in our DFT code (2 atoms): 11 s on 16 vCPUs (AMD EPYC).", "HSE06 band edges of GeTe over the zone, without and with spin–orbit coupling, each started from r²SCAN, in our DFT code (2 atoms): 110 s on 16 vCPUs (Intel Xeon).", "HSE06 band edges of TiO₂, at listed points and over the zone, in our DFT code (6 atoms): 10 s on 16 vCPUs (AMD EPYC)."]}